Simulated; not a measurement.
{"material": "P6₃/mmc La(0001) on Fm-3m GeTe(111)", "family": "metals on semiconductors and insulators", "design": {"substrate": "GeTe Fm-3m", "film": "La", "fit": 1}, "method": "One abrupt interface between two stoichiometric slabs in vacuum, at 0 K, with the film strained to the substrate. Each crystal was relaxed beforehand in r²SCAN+rVV10 in VASP. The learned potential PET-MAD ranked its faces and endings, and with D3 chose the arrangement, and but for a ferromagnet set the film's thinning and inner displacements and each slab's far face, which DFT holds as they are. r²SCAN+rVV10 in our DFT code (PAW, 480 eV, dipole correction) relaxed up to 6 Å on each side of the interface, and the same atoms of each slab alone, for up to three pairs of endings. The values are those of the pair with the highest work of separation less what its two cuts cost in the potential. Band edges are those of the unstrained bulk crystals in HSE06, plus any spin–orbit shift from r²SCAN in VASP, lined up by the atoms' potentials in each slab's middle, and followed to the interface along any field there.", "check_against_measurements": {"summary": "The barriers were compared with published measurements on 249 pairs, whatever face was measured and with a pair's two barriers related by its measured gap, and were 0.45 eV off for electrons and 0.53 for holes (root mean square), with the largest misses on wide gaps. Their differences between two substrates under one metal beat predicting none, though for electrons only narrowly without the gaps of over 5 eV, but those between two metals on one substrate didn't: they were 0.44 eV off against 0.38, though 70% of those measured at 0.2 eV or more had the right sign. The works were compared with those of 62 pairs, mostly from liquid drops on ceramics or glass and then raised by 28% (the median by which the solid metals' calculated surface energies exceed their liquids' measured surface tensions), and were 0.76 J/m² too high on average, most of all on nitrides, SiC and diamond, and their differences were worse than predicting none (1.04 against 0.54 J/m²). The dipole is unchecked. Where two metals' barriers were calculated to differ by 0.65 eV or more, the measured difference was typically a third of that, so a ranking of metals is the calculation's, and may not hold in real contacts. The 25 electron barriers that were calculated at 0.6 eV or less, with 1.5 eV or more for holes, were 0.5 eV too low on average. About a fifth of the library was added after this comparison: most of its magnets, ordered alloys and semimetals, every crystal of over 24 atoms, and those with Pr, Nd or a noble gas. Eleven electron barriers with those metals, seven of them Cr's, were then 0.77 eV off, or 0.43 without Cr on BN, which was 2.2 eV too low. Three more were stopped unfinished.", "properties": {"electron barrier": {"bar": "missed, with an error in a change of substrate of 0.63 eV, against a bar of 0.40 and 1.31 for predicting no change", "least_change_taken_as_resolved": "0.65 eV"}, "hole barrier": {"bar": "missed, with an error in a change of substrate of 0.80 eV, against a bar of 0.40 and 1.71 for predicting no change", "least_change_taken_as_resolved": "0.8 eV"}}, "failed": {"a barrier's change between two metals on one substrate": "an error of 0.44 eV, against a bar of 0.40 and 0.38 for predicting no change", "work of separation": "an error in a change of 1.04 J/m², against a bar of 0.45 and 0.54 for predicting no change"}}, "warnings": ["GeTe's bare levels, and so the dipole, are those of its partly filled plane, and may be far from a real surface's.", "Spin–orbit coupling may close or invert GeTe's gap, which these edges don't allow for, so they may be out by a few tenths of an eV.", "Nothing tests whether the two crystals would react, or whether this interface could be grown. Other faces, endings or oxygen contents can give very different values."], "caution": "Some of these results are doubtful; see the notes after them.", "substrate": {"formula": "GeTe", "space_group": "Fm-3m", "lattice_lengths_A": [5.945, 5.945, 5.945], "face": "(111)", "cells_in_the_ending": 2, "outer_planes_before_relaxing": "Ge, Te₂ at 1.7 Å", "hse06_gap_eV": 0.28, "spin_orbit_coupling_included": true, "bare_ionisation_energy_eV": 4.44, "bare_electron_affinity_eV": 4.16}, "film": {"formula": "La", "space_group": "P6_3/mmc", "lattice_lengths_A": [3.75, 3.75, 11.956], "face": "(0001)", "cells_in_the_ending": 1, "outer_planes_before_relaxing": "La, La at 3.0 Å", "bare_work_function_eV": 3.4}, "fit": "8 cells of La(0001) on 6 of GeTe(111), with [11-20] along [1-21], in 91.8 Å² and 116 atoms; the film is strained by −2.9% and −2.9% in the plane and +4.2% along its normal", "values": {"electron_barrier_eV": 0.23, "hole_barrier_eV": 0.05, "work_of_separation_J_per_m2": 2.21, "shortest_distance_across_A": 2.75, "interface_dipole_eV": -0.99}, "standard_errors": {"electron_barrier_eV": 0.2, "hole_barrier_eV": 0.2}, "definitions": {"electron_barrier_eV": "The substrate's conduction edge less the Fermi level.", "hole_barrier_eV": "The Fermi level less the substrate's valence edge.", "work_of_separation_J_per_m2": "The energy to part the interface into two relaxed slabs, with the film still strained.", "shortest_distance_across_A": "The shortest distance between an atom of the substrate and one of the film.", "interface_dipole_eV": "How far joining raises the film's levels against the substrate's, from where a common vacuum level puts them.", "standard_errors": "Rough allowances for tied endings, a field in a slab or charge in r²SCAN's bands. They aren't statistical, and leave out the method's own error."}, "search": ["the learned potential PET-MAD, with D3's dispersion, relaxed 32 placings, and has a work of separation of 2.17 J/m² for this one", "GeTe(111) is made neutral by a partly filled outer plane, and ends, before relaxing and in 2 cells of its face, in Ge, Te₂ at 1.7 Å", "La ends, before relaxing and in one cell of its face, in La, La at 3.0 Å"], "other_endings": [], "bonding": "shortest distance across 2.75 Å (La–Ge, the film's atom first); contacts within 1.17 times their covalent radii and 0.7 Å of both atoms' shortest: La–Ge 12.0 per nm² at 2.75–3.49 Å, La–Te 17.4 per nm² at 3.09–3.74 Å", "structure": {"cell_A": [[0.0, 7.281, 0.0], [-12.611, 0.0, 0.0], [0.0, 0.0, 48.0]], "symbols": "Ge Te Te Ge Ge Te Te Ge Ge Te Te Ge Ge Te Te Ge Ge Te Te Ge Ge Te Te Ge Ge Te Te Ge Ge Te Te Ge Ge Te Te Ge Ge Te Te Ge Ge Te Te Ge Ge Te Te Ge Ge Te Te Ge Ge Te Te Ge Ge Te Te Ge Ge Te Te Ge Ge Te Te Ge Ge Te Te Ge Ge Te Te Ge Ge Te Te Ge Ge Te Te Ge La La La La La La La La La La La La La La La La La La La La La La La La La La La La La La La La", "substrate_atoms": 84, "positions_from_the_learned_potential_A": [[-6.29, 6.06, 6.71], [-8.39, 4.82, 8.08], [-6.3, 1.15, 8.1], [-8.4, 0.04, 9.64], [-6.3, 3.71, 10.15], [-6.3, 6.01, 11.7], [-8.4, 2.41, 11.62], [-6.31, 1.21, 13.39], [-4.2, 4.85, 13.39], [-8.41, 7.28, 15.1], [-6.31, 3.64, 15.1], [-8.41, 2.43, 16.82], [-6.31, 6.07, 16.82], [-6.31, 1.21, 18.53], [-4.2, 4.85, 18.53], [-6.31, 3.64, 20.25], [-8.41, 7.28, 20.25], [-8.41, 2.43, 21.97], [-6.31, 6.07, 21.97], [-8.41, 4.85, 23.68], [-6.31, 1.21, 23.68], [-6.32, 3.65, 25.36], [-8.33, 7.25, 25.36], [-6.38, 5.99, 26.94], [-8.41, 2.37, 27.11], [-8.49, 4.83, 28.52], [-6.51, 1.25, 29.04], [-5.67, 4.07, 29.9], [-2.09, 6.06, 6.71], [-4.19, 4.82, 8.08], [-2.1, 1.15, 8.1], [-4.2, 0.04, 9.64], [-2.1, 3.71, 10.15], [-2.1, 6.01, 11.7], [-4.2, 2.41, 11.62], [-2.1, 1.21, 13.39], [-0.0, 4.85, 13.39], [-4.2, 7.28, 15.1], [-2.1, 3.64, 15.1], [-4.2, 2.43, 16.82], [-2.1, 6.07, 16.82], [-2.1, 1.21, 18.53], [-0.0, 4.85, 18.53], [-2.1, 3.64, 20.25], [-4.2, 7.28, 20.25], [-4.2, 2.43, 21.97], [-2.1, 6.07, 21.97], [-4.2, 4.85, 23.68], [-2.1, 1.21, 23.68], [-2.05, 3.7, 25.5], [-4.15, 0.02, 25.34], [-2.14, 6.13, 26.87], [-4.33, 2.89, 28.1], [-4.06, 6.24, 29.89], [-1.22, 1.38, 30.13], [-2.95, 3.67, 30.22], [-10.49, 6.06, 6.71], [-12.6, 4.82, 8.08], [-10.5, 1.15, 8.1], [-12.6, 0.04, 9.64], [-10.5, 3.71, 10.15], [-10.51, 6.01, 11.7], [-12.61, 2.41, 11.62], [-10.51, 1.21, 13.39], [-8.41, 4.85, 13.39], [0.0, 7.28, 15.1], [-10.51, 3.64, 15.1], [0.0, 2.43, 16.82], [-10.51, 6.07, 16.82], [-10.51, 1.21, 18.53], [-8.41, 4.85, 18.53], [-10.51, 3.64, 20.25], [0.0, 7.28, 20.25], [0.0, 2.43, 21.97], [-10.51, 6.07, 21.97], [0.0, 4.85, 23.68], [-10.51, 1.21, 23.68], [-10.56, 3.62, 25.45], [-0.06, 7.27, 25.38], [-10.56, 6.14, 27.2], [-12.57, 2.58, 27.18], [-12.51, 4.95, 28.79], [-10.21, 1.1, 29.03], [-11.19, 4.39, 31.02], [-12.12, 6.53, 41.29], [-1.61, 6.53, 38.37], [-0.46, 0.82, 35.32], [-1.29, 5.98, 31.57], [-8.97, 4.71, 41.29], [-11.06, 4.71, 38.37], [-9.63, 7.04, 35.74], [-10.79, 5.26, 33.66], [-12.12, 2.89, 41.29], [-1.61, 2.89, 38.37], [-0.74, 4.79, 35.48], [-1.34, 2.99, 32.88], [-8.97, 1.07, 41.29], [-11.06, 1.07, 38.37], [-9.97, 2.92, 35.41], [-11.13, 1.39, 32.03], [-5.81, 6.53, 41.29], [-7.91, 6.53, 38.37], [-6.84, 0.92, 34.59], [-8.07, 6.52, 31.1], [-2.66, 4.71, 41.29], [-4.76, 4.71, 38.37], [-3.65, 6.72, 35.08], [-4.86, 4.82, 32.79], [-5.81, 2.89, 41.29], [-7.91, 2.89, 38.37], [-7.13, 4.71, 35.02], [-8.31, 3.01, 31.19], [-2.66, 1.07, 41.29], [-4.76, 1.07, 38.37], [-3.93, 2.78, 35.49], [-4.51, 1.47, 31.68]], "relaxed_positions_A": [[-6.29, 6.06, 6.71], [-8.39, 4.82, 8.08], [-6.3, 1.15, 8.1], [-8.4, 0.04, 9.64], [-6.3, 3.71, 10.15], [-6.3, 6.01, 11.7], [-8.4, 2.41, 11.62], [-6.31, 1.21, 13.39], [-4.2, 4.85, 13.39], [-8.41, 7.28, 15.1], [-6.31, 3.64, 15.1], [-8.41, 2.43, 16.82], [-6.31, 6.07, 16.82], [-6.31, 1.21, 18.53], [-4.2, 4.85, 18.53], [-6.31, 3.64, 20.25], [-8.41, 7.28, 20.25], [-8.41, 2.43, 21.97], [-6.31, 6.07, 21.97], [-8.41, 4.85, 23.68], [-6.31, 1.21, 23.68], [-6.31, 3.67, 25.34], [-8.33, 7.25, 25.38], [-6.36, 6.01, 26.93], [-8.43, 2.41, 27.1], [-8.43, 4.89, 28.51], [-6.6, 1.16, 29.01], [-5.76, 4.01, 29.84], [-2.09, 6.06, 6.71], [-4.19, 4.82, 8.08], [-2.1, 1.15, 8.1], [-4.2, 0.04, 9.64], [-2.1, 3.71, 10.15], [-2.1, 6.01, 11.7], [-4.2, 2.41, 11.62], [-2.1, 1.21, 13.39], [0.0, 4.85, 13.39], [-4.2, 7.28, 15.1], [-2.1, 3.64, 15.1], [-4.2, 2.43, 16.82], [-2.1, 6.07, 16.82], [-2.1, 1.21, 18.53], [0.0, 4.85, 18.53], [-2.1, 3.64, 20.25], [-4.2, 7.28, 20.25], [-4.2, 2.43, 21.97], [-2.1, 6.07, 21.97], [-4.2, 4.85, 23.68], [-2.1, 1.21, 23.68], [-2.09, 3.71, 25.43], [-4.15, 0.04, 25.35], [-2.12, 6.1, 26.81], [-4.45, 2.85, 28.03], [-4.11, 6.16, 29.83], [-1.29, 1.22, 30.03], [-3.05, 3.6, 30.16], [-10.49, 6.06, 6.71], [-12.6, 4.82, 8.08], [-10.5, 1.15, 8.1], [-12.6, 0.04, 9.64], [-10.5, 3.71, 10.15], [-10.51, 6.01, 11.7], [-12.61, 2.41, 11.62], [-10.51, 1.21, 13.39], [-8.41, 4.85, 13.39], [0.0, 7.28, 15.1], [-10.51, 3.64, 15.1], [0.0, 2.43, 16.82], [-10.51, 6.07, 16.82], [-10.51, 1.21, 18.53], [-8.41, 4.85, 18.53], [-10.51, 3.64, 20.25], [0.0, 7.28, 20.25], [0.0, 2.43, 21.97], [-10.51, 6.07, 21.97], [0.0, 4.85, 23.68], [-10.51, 1.21, 23.68], [-10.59, 3.61, 25.45], [-0.04, 7.29, 25.4], [-10.59, 6.13, 27.17], [-12.49, 2.5, 27.29], [-12.51, 4.91, 28.8], [-10.36, 1.26, 28.91], [-11.06, 4.76, 31.02], [-12.22, 6.61, 41.4], [-1.7, 6.61, 38.48], [-0.53, 0.98, 35.38], [-1.36, 5.87, 31.64], [-9.06, 4.79, 41.4], [-11.16, 4.79, 38.48], [-9.87, 6.8, 35.66], [-11.02, 4.81, 33.78], [-12.22, 2.97, 41.4], [-1.7, 2.97, 38.48], [-0.86, 4.79, 35.61], [-1.83, 2.67, 32.84], [-9.06, 1.15, 41.4], [-11.16, 1.15, 38.48], [-9.89, 2.75, 35.63], [-11.27, 1.4, 31.99], [-5.91, 6.61, 41.4], [-8.01, 6.61, 38.48], [-7.16, 1.09, 34.65], [-8.29, 6.56, 31.18], [-2.76, 4.79, 41.4], [-4.86, 4.79, 38.48], [-3.77, 6.75, 35.25], [-5.07, 4.88, 32.7], [-5.91, 2.97, 41.4], [-8.01, 2.97, 38.48], [-7.19, 4.75, 35.15], [-8.39, 3.03, 31.19], [-2.76, 1.15, 41.4], [-4.86, 1.15, 38.48], [-3.91, 2.8, 35.57], [-4.66, 1.4, 31.66]], "largest_force_eV_per_A": 0.094}, "notes_on_the_results": {"known_limit": "The crystals have begun to react or mix, which the values include, where atoms have lost at least half of their shortest bonds to their own crystal and are bonded to the other: 1 Te of GeTe (from Ge to La). Against measurements of liquid metals on crystals with a gap, this method's works of separation did worse than predicting no change. They are those of ideal, clean faces, and can be many times the measured ones, above all on diamond, SiC and nitrides. Our DFT code often warns that a k-mesh, which is shifted off Γ, lacks the crystal's symmetry. For 107 bulk crystals with that warning, the HSE06 gaps were within 0.1 eV of VASP's. Its effect on the slabs is untested.", "warnings": ["The Fermi level has reached r²SCAN's own valence band, whose carriers hold it back, so the barriers are less sure. The edges are read just behind the relaxed atoms.", "The interface has rearranged, moving an atom of Te in GeTe by 1.7 Å and an atom of La in La by 1.5 Å. The work includes that, and another search could end elsewhere."]}, "run_times": ["structure search with the learned potential PET-MAD and D3 (116 atoms): 312 s on 16 vCPUs (AMD EPYC).", "r²SCAN+rVV10 potentials and edges of a bulk crystal in our DFT code (2 atoms): 3 s on 16 vCPUs (AMD EPYC).", "HSE06 band edges of a bulk crystal in our DFT code (2 atoms): 5 s on 16 vCPUs (AMD EPYC).", "r²SCAN+rVV10 relaxation of a slab in our DFT code, 2 runs (84 to 116 atoms): 161 to 1,183 s each on 16 vCPUs (AMD EPYC, Intel Xeon).", "r²SCAN+rVV10 single point of a slab in our DFT code (116 atoms): 302 s on 60 vCPUs (AMD EPYC).", "r²SCAN+rVV10 single point of a slab in our DFT code (84 atoms): 277 s on 16 vCPUs (Intel Xeon).", "r²SCAN+rVV10 relaxation of a slab in our DFT code (32 atoms): 285 s on 16 vCPUs (AMD EPYC).", "r²SCAN+rVV10 single point of a slab in our DFT code (32 atoms): 170 s on 16 vCPUs (AMD EPYC)."]}